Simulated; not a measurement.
{"property": "energy of slip along a plane", "host": "IrAl", "host_structure": "B2", "slip": "slip by 1/2[1 -1 1] on (1 1 0)", "condition": "−2% of biaxial strain", "series": ["The slip by 1/2[1 -1 1] on (1 1 0) in B2 IrAl, by biaxial strain"], "definition": "It's the generalised stacking-fault energy: the excess over the perfect crystal, for each unit of area, as the crystal above a plane slips on that below. Its highest value is the unstable fault energy, and isn't a dislocation's Peierls barrier. On the straight path the atoms and the cell relax only along the normal. No atom relaxes along the vector, and the plane keeps its smallest cell, so a lower route may exist. The strain lies in the fault's plane, and the crystal is free along the normal.", "method": "r²SCAN, with plane waves and PAW, in a leaning periodic cell of 20 atoms with no vacuum, and one slip plane in its 21 Å. The learned potential PET-MAD mapped 99 shifts, up to 0.9 Å to either side of the straight path, in the unstrained neutral crystal. It found no route over 4% lower, and r²SCAN's top fell by under 2% when it was shaken and freed sideways. The plane waves faded out smoothly about a cutoff of 570 eV, with Gaussian smearing of 0.2 eV, and energies are taken to zero width. It was relaxed on 11×8×2 (generalised) k-points, and its energy is on 19×14×2 (generalised). The DFT code's search for lower electronic states ran on each final structure, and included magnetic ones. PBEsol, RPBE and LDA repeated the highest points and the end as single points on r²SCAN's structures, at 330, 330 and 330 eV. The structures were scaled by 0.999 for PBEsol, 1.013 for RPBE and 0.992 for LDA, which brings the pure host to that functional's own volume. There is no spin–orbit coupling, and no vibration or temperature. Neighbours are listed out to 3.16 Å, or to 1.22 times the nearest one's distance if that is more.", "known_errors": "The energy of slip hasn't been checked against measurements. Cells half as long again moved six curves' tops by 0.3% on average. A search on a wider grid, with about four times the points, found no lower unbroken path for any of 20 curves drawn at random. The effect of strain or of carriers hasn't been checked against measurements.", "geometry_r2SCAN": {"vector_in_the_printed_cells_ang": [-1.467, -2.074, 0.0], "its_length_ang": 2.541, "gap_between_the_atomic_planes_ang": 2.149}, "straight_path": {"highest_energy_mJ_per_m2": {"r2SCAN": 1270, "PBEsol": 1198, "RPBE": 1077, "LDA": 1223}, "agreement": "The methods agree on the sign. They span 193, or 16% of their mean size.", "its_share_of_the_vector": 1.0, "remark": "The energy rises to the end, so no barrier holds the fault there.", "steepest_slope_r2SCAN_GPa": 10.21, "curve_r2SCAN": {"share_of_the_vector": [0.1, 0.2, 0.3, 0.4, 0.5, 0.6, 0.7, 0.8, 0.9, 1.0], "energy_mJ_per_m2": [154, 411, 647, 836, 952, 1019, 1087, 1170, 1241, 1270], "restoring_stress_GPa": [10.0, 10.21, 8.62, 6.2, 3.42, 2.39, 2.95, 3.13, 2.0, 0.0], "expansion_along_the_normal_ang": [0.04, 0.12, 0.19, 0.25, 0.28, 0.3, 0.3, 0.32, 0.33, 0.33], "shortest_distance_across_the_plane_ang": ["Al–Ir 2.56", "Al–Ir 2.57", "Ir–Al 2.61", "Al–Al 2.64", "Al–Al 2.62", "Al–Al 2.62", "Al–Al 2.64", "Al–Al 2.68", "Al–Al 2.74", "Al–Al 2.82"]}, "at_the_highest_point_r2SCAN": {"on_the_coarser_mesh_mJ_per_m2": 1313, "nearest_inequivalent_atoms": [{"element": "Al", "height_ang": -3.4, "neighbours_ang": "2 Ir at 2.527, 4 Ir at 2.542, 2 Ir at 2.652, 2 Al at 2.934, 2 Al at 2.987, 2 Al at 3.011", "bader_charge_e": 2.34}, {"element": "Ir", "height_ang": -1.34, "neighbours_ang": "2 Al at 2.527, 4 Al at 2.542, 2 Ir at 2.934, 2 Ir at 2.976, 2 Ir at 2.985", "bader_charge_e": -2.33}, {"element": "Al", "height_ang": 1.16, "neighbours_ang": "4 Ir at 2.542, 2 Ir at 2.676, 2 Al at 2.818, 2 Al at 2.934, 2 Al at 2.987", "bader_charge_e": 2.1}, {"element": "Ir", "height_ang": 1.25, "neighbours_ang": "2 Al at 2.527, 4 Al at 2.542, 2 Ir at 2.934, 2 Ir at 2.976, 2 Ir at 2.985", "bader_charge_e": -2.33}, {"element": "Al", "height_ang": 3.31, "neighbours_ang": "2 Ir at 2.527, 4 Ir at 2.542, 2 Ir at 2.652, 2 Al at 2.934, 2 Al at 2.987, 2 Al at 3.011", "bader_charge_e": 2.34}, {"element": "Ir", "height_ang": 3.39, "neighbours_ang": "4 Al at 2.542, 2 Al at 2.556, 2 Al at 2.676, 2 Ir at 2.934, 2 Ir at 2.967, 2 Ir at 2.985", "bader_charge_e": -2.23}], "cell_ang": [[2.934, 0.0, 0.0], [0.0, 4.149, 0.0], [-1.467, -2.075, 21.826]], "atoms_ang": ["Ir 0.000 0.000 0.904", "Al 1.467 2.075 0.908", "Ir 0.000 2.075 3.043", "Al 1.467 0.000 3.064", "Ir 0.000 0.000 5.184", "Al 1.467 2.075 5.212", "Ir 0.000 2.075 7.305", "Al 1.467 0.000 7.394", "Ir 0.000 0.000 9.451", "Al 1.467 2.075 9.543", "Ir 1.467 0.000 12.041", "Al 0.000 2.075 11.949", "Ir 1.467 2.075 14.187", "Al 0.000 0.000 14.098", "Ir 1.467 0.000 16.308", "Al 0.000 2.075 16.280", "Ir 1.467 2.075 18.449", "Al 0.000 0.000 18.428", "Ir 1.467 0.000 20.588", "Al 0.000 2.075 20.584"]}}, "energy_at_the_straight_path's_end_mJ_per_m2": {"r2SCAN": 1270, "PBEsol": 1198, "RPBE": 1077, "LDA": 1223}, "perfect_crystal_r2SCAN": {"space_group": "Pm-3m (221)", "unstrained_cell_to_which_the_indices_refer": {"a_ang": 2.994, "b_ang": 2.994, "c_ang": 2.994, "alpha": 90.0, "beta": 90.0, "gamma": 90.0}, "bulk_modulus_at_fixed_shape_and_sites_GPa": 250, "stress_xx_yy_zz_GPa_tension_positive": [-10.0, -11.1, 0.0], "atoms": [{"element": "Ir", "neighbours_ang": "4 Al at 2.541, 4 Al at 2.602, 2 Ir at 2.934, 4 Ir at 2.987", "bader_charge_e": -2.34}, {"element": "Al", "neighbours_ang": "4 Ir at 2.541, 4 Ir at 2.602, 2 Al at 2.934, 4 Al at 2.987", "bader_charge_e": 2.34}]}, "run_times": ["r²SCAN relaxation of the perfect crystal, in the DFT code (2 atoms): 17 s on 8 vCPUs (AMD EPYC).", "a search of paths of slip on the learned potential PET-MAD (12 atoms): 20 s on 16 vCPUs (Intel Xeon).", "r²SCAN single points of the perfect crystal, in the DFT code (20 atoms): 143 s on 8 vCPUs (Intel Xeon).", "r²SCAN relaxations and single points along a slip, in the DFT code, 2 runs (20 atoms): 288 to 4,573 s each on 16 vCPUs (AMD EPYC, Intel Xeon).", "PBEsol search for the perfect crystal's volume, in the DFT code (2 atoms): 5 s on 8 vCPUs (AMD EPYC).", "PBEsol single points on r²SCAN's structures, in the DFT code (20 atoms): 179 s on 16 vCPUs (Intel Xeon).", "RPBE search for the perfect crystal's volume, in the DFT code (2 atoms): 6 s on 8 vCPUs (AMD EPYC).", "RPBE single points on r²SCAN's structures, in the DFT code (20 atoms): 191 s on 16 vCPUs (Intel Xeon).", "LDA search for the perfect crystal's volume, in the DFT code (2 atoms): 5 s on 8 vCPUs (AMD EPYC).", "LDA single points on r²SCAN's structures, in the DFT code (20 atoms): 84 s on 16 vCPUs (AMD EPYC)."]}